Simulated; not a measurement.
{"series": "Ordered monolayers: R = phenyl; bare rutile TiO₂(110); 5.23 molecules per nm²", "what_changes": "the head", "about": "These values are gathered from the members' own records, and the series may have further members that aren't given here. A pair of members is compared in the methods that have both. The methods disagree on it if two put it in opposite orders, each by more than any stated margin, and it's otherwise too close to tell if one is within that margin. Signs are counted likewise. A percentage is null where the mean size is within the margin. Agreement between methods doesn't show that they're right.", "quantities": [{"quantity": "the energy of the equation, per molecule, in eV", "methods_and_checks": ["Plane-wave PAW DFT in VASP 6.6.1, at 0 K with no vibrations. rev-vdW-DF2 relaxed the structures, and r²SCAN+rVV10, optB88-vdW and BEEF-vdW are single points on those. These calculations missed our marks against measured monolayers, as their changes of work function are off by 69 to 87%, mostly too negative, and their energies are unchecked. A second, harder search of 55 random layers found a packing over 0.1 eV lower for 3 of them, by up to 0.3 eV (16%). It moved their changes of work function, which depend strongly on the packing, by about 0.14 eV (12%) on average, and by up to 1.6 eV."], "members": [{"member": "R–COOH → RCOO* + H*", "note": "Not every molecule has a bond to the face, going by distances. Protons moved as it relaxed. In each cell the molecules have given 1 to the face, where by the equation they give 2. The values are of the relaxed structure.", "rev-vdW-DF2": -1.64, "r²SCAN+rVV10": -1.81, "optB88-vdW": -1.88, "BEEF-vdW": -1.16}, {"member": "R–NH₂ → RNH₂*", "note": "Not every molecule has a bond to the face, going by distances.", "rev-vdW-DF2": -1.1, "r²SCAN+rVV10": -1.19, "optB88-vdW": -1.31, "BEEF-vdW": -0.84}, {"member": "R–OH → RO* + H*", "note": "Not every molecule has a bond to the face, going by distances. Protons moved as it relaxed. In each cell the molecules have given 1 to the face, where by the equation they give 2. The values are of the relaxed structure.", "rev-vdW-DF2": -1.09, "r²SCAN+rVV10": -1.21, "optB88-vdW": -1.3, "BEEF-vdW": -0.75}, {"member": "R–SH → RS* + H*", "note": "Not every molecule has a bond to the face, going by distances. Protons moved as it relaxed. In each cell the molecules have given 1 to the face, where by the equation they give 2. The values are of the relaxed structure.", "rev-vdW-DF2": -0.88, "r²SCAN+rVV10": -0.96, "optB88-vdW": -1.07, "BEEF-vdW": -0.59}, {"member": "R–SO₃H → RSO₃* + H*", "note": "Not every molecule has a bond to the face, going by distances. Protons moved as it relaxed. In each cell the molecules have given 1 to the face, where by the equation they give 2. The values are of the relaxed structure.", "rev-vdW-DF2": -1.68, "r²SCAN+rVV10": -1.88, "optB88-vdW": -1.96, "BEEF-vdW": -1.34}], "agreement": {"margin": 0.1, "all methods": {"on_each_member's_sign": {"agree": 5, "disagree": 0}, "on_each_pair's_order": {"agree": 8, "disagree": 0, "too_close_to_tell": 2}}, "r²SCAN+rVV10 against rev-vdW-DF2": {"on_each_member's_sign": {"agree": 5, "disagree": 0}, "on_each_pair's_order": {"agree": 8, "disagree": 0, "too_close_to_tell": 2}, "mean_difference": -0.132, "mean_absolute_difference_as_percent_of_the_mean_size": 10.3, "mean_absolute_difference_in_changes_between_members_as_percent_of_their_mean_size": 14.9}, "optB88-vdW against rev-vdW-DF2": {"on_each_member's_sign": {"agree": 5, "disagree": 0}, "on_each_pair's_order": {"agree": 8, "disagree": 0, "too_close_to_tell": 2}, "mean_difference": -0.226, "mean_absolute_difference_as_percent_of_the_mean_size": 17.7, "mean_absolute_difference_in_changes_between_members_as_percent_of_their_mean_size": 9.8}, "BEEF-vdW against rev-vdW-DF2": {"on_each_member's_sign": {"agree": 5, "disagree": 0}, "on_each_pair's_order": {"agree": 8, "disagree": 0, "too_close_to_tell": 2}, "mean_difference": 0.342, "mean_absolute_difference_as_percent_of_the_mean_size": 26.8, "mean_absolute_difference_in_changes_between_members_as_percent_of_their_mean_size": 22.8}}}, {"quantity": "the change of work function, in eV", "methods_and_checks": ["Plane-wave PAW DFT in VASP 6.6.1, at 0 K with no vibrations. rev-vdW-DF2 relaxed the structures, and r²SCAN+rVV10, optB88-vdW and BEEF-vdW are single points on those. These calculations missed our marks against measured monolayers, as their changes of work function are off by 69 to 87%, mostly too negative, and their energies are unchecked. A second, harder search of 55 random layers found a packing over 0.1 eV lower for 3 of them, by up to 0.3 eV (16%). It moved their changes of work function, which depend strongly on the packing, by about 0.14 eV (12%) on average, and by up to 1.6 eV."], "members": [{"member": "R–COOH → RCOO* + H*", "note": "Not every molecule has a bond to the face, going by distances. Protons moved as it relaxed. In each cell the molecules have given 1 to the face, where by the equation they give 2. The values are of the relaxed structure.", "rev-vdW-DF2": -2.45, "r²SCAN+rVV10": -2.5, "optB88-vdW": -2.46, "BEEF-vdW": -2.39}, {"member": "R–NH₂ → RNH₂*", "note": "Not every molecule has a bond to the face, going by distances.", "rev-vdW-DF2": -0.63, "r²SCAN+rVV10": -0.64, "optB88-vdW": -0.64, "BEEF-vdW": -0.61}, {"member": "R–OH → RO* + H*", "note": "Not every molecule has a bond to the face, going by distances. Protons moved as it relaxed. In each cell the molecules have given 1 to the face, where by the equation they give 2. The values are of the relaxed structure.", "rev-vdW-DF2": -1.36, "r²SCAN+rVV10": -1.3, "optB88-vdW": -1.37, "BEEF-vdW": -1.29}, {"member": "R–SH → RS* + H*", "note": "Not every molecule has a bond to the face, going by distances. Protons moved as it relaxed. In each cell the molecules have given 1 to the face, where by the equation they give 2. The values are of the relaxed structure.", "rev-vdW-DF2": -0.62, "r²SCAN+rVV10": -0.57, "optB88-vdW": -0.63, "BEEF-vdW": -0.56}, {"member": "R–SO₃H → RSO₃* + H*", "note": "Not every molecule has a bond to the face, going by distances. Protons moved as it relaxed. In each cell the molecules have given 1 to the face, where by the equation they give 2. The values are of the relaxed structure.", "rev-vdW-DF2": -0.47, "r²SCAN+rVV10": -0.45, "optB88-vdW": -0.47, "BEEF-vdW": -0.4}], "agreement": {"margin": 0.3, "all methods": {"on_each_member's_sign": {"agree": 5, "disagree": 0}, "on_each_pair's_order": {"agree": 7, "disagree": 0, "too_close_to_tell": 3}}, "r²SCAN+rVV10 against rev-vdW-DF2": {"on_each_member's_sign": {"agree": 5, "disagree": 0}, "on_each_pair's_order": {"agree": 7, "disagree": 0, "too_close_to_tell": 3}, "mean_difference": 0.014, "mean_absolute_difference_as_percent_of_the_mean_size": 3.4, "mean_absolute_difference_in_changes_between_members_as_percent_of_their_mean_size": 6.0}, "optB88-vdW against rev-vdW-DF2": {"on_each_member's_sign": {"agree": 5, "disagree": 0}, "on_each_pair's_order": {"agree": 7, "disagree": 0, "too_close_to_tell": 3}, "mean_difference": -0.008, "mean_absolute_difference_as_percent_of_the_mean_size": 0.7, "mean_absolute_difference_in_changes_between_members_as_percent_of_their_mean_size": 0.4}, "BEEF-vdW against rev-vdW-DF2": {"on_each_member's_sign": {"agree": 5, "disagree": 0}, "on_each_pair's_order": {"agree": 7, "disagree": 0, "too_close_to_tell": 3}, "mean_difference": 0.056, "mean_absolute_difference_as_percent_of_the_mean_size": 5.1, "mean_absolute_difference_in_changes_between_members_as_percent_of_their_mean_size": 2.3}}}]}